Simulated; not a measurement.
{"material": "P6₃/mmc Ti₂GaC(0001) on F-43m GaP(110)", "family": "metals on semiconductors and insulators", "design": {"substrate": "GaP", "film": "Ti2GaC", "fit": 1}, "method": "One abrupt interface between two stoichiometric slabs in vacuum, at 0 K, with the film strained to the substrate. Indices are on the axes of each space group's standard setting. Each crystal was relaxed beforehand in r²SCAN+rVV10 in VASP. The learned potential PET-MAD ranked its faces and endings, and with D3 chose the arrangement, and but for magnetic metals and some other magnets set the film's thinning and inner displacements and each slab's far face, which DFT holds as they are. r²SCAN+rVV10 in our DFT code (PAW, 480 eV, dipole correction) relaxed up to 6 Å on each side of the interface, and the same atoms of each slab alone, for up to three pairs of endings. The values are those of the pair with the highest work of separation less the cost of its two cuts, which is the potential's less what the bare slabs gain in DFT. Band edges are those of the unstrained bulk crystals in HSE06, plus any spin–orbit shift from r²SCAN in VASP, lined up by the atoms' potentials in each slab's middle, and followed to the interface along any field there.", "check_against_measurements": {"summary": "The barriers were compared with published measurements on 249 pairs, whatever face was measured and with a pair's two barriers related by its measured gap, and were 0.45 eV off for electrons and 0.53 for holes (root mean square), with the largest misses on wide gaps. Their differences between two substrates under one metal beat predicting none, though for electrons only narrowly without the gaps of over 5 eV, but those between two metals on one substrate didn't: they were 0.44 eV off against 0.38, though 70% of those measured at 0.2 eV or more had the right sign. The works were compared with those of 62 pairs, mostly from liquid drops on ceramics or glass and then raised by 28% (the median by which the solid metals' calculated surface energies exceed their liquids' measured surface tensions), and were 0.76 J/m² too high on average, most of all on nitrides, SiC and diamond, and their differences were worse than predicting none (1.04 against 0.54 J/m²). The dipole is unchecked. Where two metals' barriers were calculated to differ by 0.65 eV or more, the measured difference was typically a third of that, so a ranking of metals is the calculation's, and may not hold in real contacts. The 25 electron barriers that were calculated at 0.6 eV or less, with 1.5 eV or more for holes, were 0.5 eV too low on average. About a fifth of the library was added after this comparison: most of its magnets, ordered alloys and semimetals, every crystal of over 24 atoms, and those with Pr, Nd or a noble gas. Eleven electron barriers with those metals, seven of them Cr's, were then 0.77 eV off, or 0.43 without Cr on BN, which was 2.2 eV too low. Three more were stopped unfinished.", "properties": {"electron barrier": {"bar": "missed, with an error in a change of substrate of 0.63 eV, against a bar of 0.40 and 1.31 for predicting no change", "least_change_taken_as_resolved": "0.65 eV"}, "hole barrier": {"bar": "missed, with an error in a change of substrate of 0.80 eV, against a bar of 0.40 and 1.71 for predicting no change", "least_change_taken_as_resolved": "0.8 eV"}}, "failed": {"a barrier's change between two metals on one substrate": "an error of 0.44 eV, against a bar of 0.40 and 0.38 for predicting no change", "work of separation": "an error in a change of 1.04 J/m², against a bar of 0.45 and 0.54 for predicting no change"}}, "known_limit": "Against measurements of liquid metals on crystals with a gap, this method's works of separation did worse than predicting no change. They are those of ideal, clean faces, and can be many times the measured ones, above all on diamond, SiC and nitrides. Our DFT code often warns that a k-mesh, which is shifted off Γ, lacks the crystal's symmetry. For 107 bulk crystals with that warning, the HSE06 gaps were within 0.1 eV of VASP's. Its effect on the slabs is untested.", "warnings": ["Nothing tests how far the two crystals would react in time, or whether this interface could be grown. Other faces, endings or oxygen contents can give very different values."], "caution": "Some of these results are doubtful; see the notes after them.", "substrate": {"formula": "GaP", "space_group": "F-43m", "lattice_lengths_A": [5.434, 5.434, 5.434], "face": "(110)", "cells_in_the_ending": 1, "outer_planes_before_relaxing": "GaP, GaP at 1.9 Å", "on_the_relaxed_bare_face": "each element's outermost atom lies at a depth of 0.0 Å for P and 0.6 Å for Ga", "hse06_gap_eV": 2.21, "r2scan_rvv10_gap_without_spin_orbit_coupling_eV": 1.79, "spin_orbit_coupling_included": true, "bare_ionisation_energy_eV": 5.75, "bare_electron_affinity_eV": 3.53}, "film": {"formula": "Ti2GaC", "space_group": "P6_3/mmc", "lattice_lengths_A": [3.064, 3.064, 13.316], "face": "(0001)", "cells_in_the_ending": 1, "outer_planes_before_relaxing": "Ti, C at 1.1 Å, Ti at 2.3 Å", "on_the_relaxed_bare_face": "each element's outermost atom lies at a depth of 0.0 Å for Ti, 1.1 Å for C and 4.4 Å for Ga", "note": "The lattice lengths are the unstrained crystal's, and the bare levels the strained film's.", "bare_work_function_eV": 4.8}, "fit": "10 cells of Ti₂GaC(0001) on 4 of GaP(110), with [1-100] along [001], in 83.5 Å² and 160 atoms; the film is strained by +2.4% and +0.3% in the plane and −0.6% along its normal", "values": {"electron_barrier_eV": 1.06, "hole_barrier_eV": 1.16, "work_of_separation_J_per_m2": 3.45, "shortest_distance_across_A": 2.43, "interface_dipole_eV": 0.21}, "standard_errors": {}, "definitions": {"electron_barrier_eV": "The substrate's conduction edge less the Fermi level.", "hole_barrier_eV": "The Fermi level less the substrate's valence edge.", "work_of_separation_J_per_m2": "The energy to part the interface into two relaxed slabs, with the film still strained.", "shortest_distance_across_A": "The shortest distance between an atom of the substrate and one of the film.", "interface_dipole_eV": "How far joining raises the film's levels against the substrate's, from where a common vacuum level puts them."}, "search": ["the learned potential PET-MAD, with D3's dispersion, relaxed 32 placings of 2 pairs of endings, and has a work of separation of 3.51 J/m² for this one", "GaP ends, before relaxing and in one cell of its face, in GaP, GaP at 1.9 Å", "Ti₂GaC ends, before relaxing and in one cell of its face, in Ti, C at 1.1 Å, Ti at 2.3 Å"], "other_endings": [], "bonding": "shortest distance across 2.43 Å (Ti–P, the film's atom first); contacts within 1.17 times their covalent radii and 0.7 Å of both atoms' shortest: Ti–P 14.4 per nm² at 2.43–2.86 Å, Ti–Ga 9.6 per nm² at 2.50–2.94 Å", "structure": {"cell_A": [[0.0, 5.434, 0.0], [-15.371, 0.0, 0.0], [0.0, 0.0, 44.8]], "symbols": "Ga P Ga P Ga P Ga P Ga P Ga P Ga P Ga P Ga P Ga P Ga P Ga P Ga P Ga P Ga P Ga P Ga P Ga P Ga P Ga P Ga P Ga P Ga P Ga P Ga P Ga P Ga P Ga P Ga P Ga P Ga P Ga P Ga P Ga P Ga P Ga P Ga P Ga P Ga P Ga P Ga Ti C Ti Ga Ti C Ti Ga Ti C Ti Ga Ti C Ti Ga Ti C Ti Ga Ti C Ti Ga Ti C Ti Ga Ti C Ti Ga Ti C Ti Ga Ti C Ti Ga Ti C Ti Ga Ti C Ti Ga Ti C Ti Ga Ti C Ti Ga Ti C Ti Ga Ti C Ti Ga Ti C Ti Ga Ti C Ti Ga Ti C Ti Ga Ti C Ti", "substrate_atoms": 80, "positions_from_the_learned_potential_A": [[-9.61, 2.34, 7.71], [-11.53, 1.2, 7.11], [-11.53, 0.0, 9.16], [-9.61, 4.08, 9.24], [-9.61, 2.7, 11.17], [-11.53, 1.34, 11.14], [-11.53, 0.0, 13.07], [-9.61, 4.08, 13.07], [-9.61, 2.72, 14.99], [-11.53, 1.36, 14.99], [-11.53, 0.0, 16.91], [-9.61, 4.08, 16.91], [-9.61, 2.72, 18.84], [-11.53, 1.36, 18.84], [-11.52, 5.42, 20.69], [-9.61, 4.09, 20.75], [-9.61, 2.79, 22.69], [-11.5, 1.41, 22.54], [-11.42, 0.39, 24.56], [-9.61, 3.96, 24.76], [-5.77, 2.34, 7.71], [-7.69, 1.2, 7.11], [-7.69, 0.0, 9.16], [-5.77, 4.08, 9.24], [-5.76, 2.7, 11.17], [-7.69, 1.34, 11.14], [-7.69, 0.0, 13.07], [-5.76, 4.08, 13.07], [-5.76, 2.72, 14.99], [-7.69, 1.36, 14.99], [-7.69, 0.0, 16.91], [-5.76, 4.08, 16.91], [-5.76, 2.72, 18.84], [-7.69, 1.36, 18.84], [-7.69, 5.42, 20.69], [-5.78, 4.08, 20.76], [-5.81, 2.75, 22.68], [-7.73, 1.41, 22.54], [-7.78, 0.38, 24.56], [-6.09, 3.9, 24.76], [-1.93, 2.34, 7.71], [-3.85, 1.2, 7.11], [-3.84, 0.0, 9.16], [-1.92, 4.08, 9.24], [-1.92, 2.7, 11.17], [-3.84, 1.34, 11.14], [-3.84, 0.0, 13.07], [-1.92, 4.08, 13.07], [-1.92, 2.72, 14.99], [-3.84, 1.36, 14.99], [-3.84, 0.0, 16.91], [-1.92, 4.08, 16.91], [-1.92, 2.72, 18.84], [-3.84, 1.36, 18.84], [-3.85, 5.4, 20.73], [-1.92, 4.04, 20.85], [-1.92, 2.58, 22.75], [-3.93, 1.33, 22.63], [-4.23, 0.38, 24.72], [-1.92, 2.95, 25.05], [-13.46, 2.34, 7.71], [-0.01, 1.2, 7.11], [-0.0, 0.0, 9.16], [-13.45, 4.08, 9.24], [-13.45, 2.7, 11.17], [-0.0, 1.34, 11.14], [0.0, 0.0, 13.07], [-13.45, 4.08, 13.07], [-13.45, 2.72, 14.99], [0.0, 1.36, 14.99], [0.0, 0.0, 16.91], [-13.45, 4.08, 16.91], [-13.45, 2.72, 18.84], [0.0, 1.36, 18.84], [-15.36, 5.4, 20.73], [-13.44, 4.08, 20.76], [-13.4, 2.76, 22.69], [-15.29, 1.34, 22.63], [-14.97, 0.41, 24.72], [-13.13, 3.92, 24.76], [-8.09, 0.97, 37.69], [-9.63, 1.88, 35.58], [-8.09, 2.79, 34.44], [-8.09, 0.98, 33.3], [-9.62, 1.89, 31.16], [-8.09, 0.97, 28.95], [-8.07, 2.76, 27.8], [-9.62, 1.9, 26.64], [-11.16, 0.97, 37.69], [-12.7, 1.88, 35.58], [-11.16, 2.79, 34.44], [-11.16, 0.98, 33.3], [-12.7, 1.89, 31.16], [-11.15, 0.97, 28.95], [-11.17, 2.76, 27.8], [-12.75, 1.92, 26.69], [-9.62, 3.68, 37.69], [-11.16, 4.6, 35.58], [-9.63, 0.07, 34.44], [-9.63, 3.7, 33.3], [-11.16, 4.61, 31.16], [-9.62, 3.69, 28.94], [-9.62, 0.06, 27.79], [-11.19, 4.54, 26.69], [-14.23, 0.97, 37.69], [-0.4, 1.88, 35.58], [-14.24, 2.79, 34.44], [-14.24, 0.98, 33.3], [-0.4, 1.89, 31.16], [-14.22, 0.99, 29.02], [-14.25, 2.79, 27.88], [-0.43, 1.87, 26.79], [-12.7, 3.68, 37.69], [-14.24, 4.6, 35.58], [-12.7, 0.07, 34.44], [-12.7, 3.7, 33.3], [-14.23, 4.61, 31.16], [-12.68, 3.69, 28.99], [-12.7, 0.08, 27.85], [-14.26, 4.61, 26.82], [-1.94, 0.97, 37.69], [-3.48, 1.88, 35.58], [-1.94, 2.79, 34.44], [-1.94, 0.98, 33.3], [-3.48, 1.89, 31.16], [-1.94, 0.99, 29.05], [-1.94, 2.81, 27.97], [-3.44, 1.88, 26.78], [-0.4, 3.68, 37.69], [-1.94, 4.6, 35.58], [-0.4, 0.07, 34.44], [-0.4, 3.7, 33.3], [-1.94, 4.61, 31.16], [-0.39, 3.7, 29.04], [-0.41, 0.08, 27.95], [-1.94, 4.63, 26.77], [-5.01, 0.97, 37.69], [-6.55, 1.88, 35.58], [-5.02, 2.79, 34.44], [-5.02, 0.98, 33.3], [-6.55, 1.89, 31.16], [-5.02, 0.99, 29.02], [-4.99, 2.79, 27.88], [-6.49, 1.92, 26.69], [-3.47, 3.68, 37.69], [-5.02, 4.6, 35.58], [-3.48, 0.07, 34.44], [-3.48, 3.7, 33.3], [-5.01, 4.61, 31.16], [-3.48, 3.7, 29.04], [-3.46, 0.08, 27.95], [-4.98, 4.61, 26.83], [-6.55, 3.68, 37.69], [-8.09, 4.6, 35.58], [-6.55, 0.07, 34.44], [-6.55, 3.7, 33.3], [-8.09, 4.61, 31.16], [-6.56, 3.69, 29.0], [-6.54, 0.08, 27.85], [-8.05, 4.55, 26.69]], "relaxed_positions_A": [[-9.61, 2.34, 7.71], [-11.53, 1.2, 7.11], [-11.53, 0.0, 9.16], [-9.61, 4.08, 9.24], [-9.61, 2.7, 11.17], [-11.53, 1.34, 11.14], [-11.53, 0.0, 13.07], [-9.61, 4.08, 13.07], [-9.61, 2.72, 14.99], [-11.53, 1.36, 14.99], [-11.53, 0.0, 16.91], [-9.61, 4.08, 16.91], [-9.61, 2.72, 18.84], [-11.53, 1.36, 18.84], [-11.52, 5.42, 20.71], [-9.61, 4.09, 20.76], [-9.61, 2.8, 22.72], [-11.5, 1.4, 22.56], [-11.48, 0.39, 24.6], [-9.61, 3.92, 24.82], [-5.77, 2.34, 7.71], [-7.69, 1.2, 7.11], [-7.69, 0.0, 9.16], [-5.77, 4.08, 9.24], [-5.76, 2.7, 11.17], [-7.69, 1.34, 11.14], [-7.69, 0.0, 13.07], [-5.76, 4.08, 13.07], [-5.76, 2.72, 14.99], [-7.69, 1.36, 14.99], [-7.69, 0.0, 16.91], [-5.76, 4.08, 16.91], [-5.76, 2.72, 18.84], [-7.69, 1.36, 18.84], [-7.69, 5.42, 20.71], [-5.78, 4.07, 20.76], [-5.8, 2.74, 22.71], [-7.72, 1.4, 22.56], [-7.74, 0.38, 24.6], [-6.06, 3.81, 24.83], [-1.93, 2.34, 7.71], [-3.85, 1.2, 7.11], [-3.84, 0.0, 9.16], [-1.92, 4.08, 9.24], [-1.92, 2.7, 11.17], [-3.84, 1.34, 11.14], [-3.84, 0.0, 13.07], [-1.92, 4.08, 13.07], [-1.92, 2.72, 14.99], [-3.84, 1.36, 14.99], [-3.84, 0.0, 16.91], [-1.92, 4.08, 16.91], [-1.92, 2.72, 18.84], [-3.84, 1.36, 18.84], [-3.85, 5.39, 20.73], [-1.92, 4.03, 20.84], [-1.92, 2.59, 22.76], [-3.91, 1.31, 22.63], [-4.1, 0.32, 24.72], [-1.92, 3.02, 25.05], [-13.46, 2.34, 7.71], [-0.01, 1.2, 7.11], [-0.0, 0.0, 9.16], [-13.45, 4.08, 9.24], [-13.45, 2.7, 11.17], [-0.0, 1.34, 11.14], [0.0, 0.0, 13.07], [-13.45, 4.08, 13.07], [-13.45, 2.72, 14.99], [0.0, 1.36, 14.99], [0.0, 0.0, 16.91], [-13.45, 4.08, 16.91], [-13.45, 2.72, 18.84], [0.0, 1.36, 18.84], [-15.36, 5.4, 20.73], [-13.43, 4.07, 20.76], [-13.41, 2.75, 22.71], [-15.3, 1.32, 22.63], [-15.11, 0.34, 24.72], [-13.17, 3.82, 24.83], [-8.08, 1.0, 37.75], [-9.62, 1.92, 35.64], [-8.08, 2.83, 34.49], [-8.08, 1.02, 33.36], [-9.62, 1.93, 31.21], [-8.09, 0.99, 28.99], [-8.07, 2.79, 27.85], [-9.62, 1.93, 26.7], [-11.16, 1.0, 37.75], [-12.7, 1.92, 35.64], [-11.16, 2.83, 34.49], [-11.16, 1.02, 33.36], [-12.69, 1.93, 31.21], [-11.15, 0.99, 28.99], [-11.17, 2.78, 27.85], [-12.74, 1.94, 26.74], [-9.62, 3.72, 37.75], [-11.16, 4.64, 35.64], [-9.62, 0.11, 34.49], [-9.62, 3.73, 33.36], [-11.16, 4.65, 31.21], [-9.62, 3.71, 28.99], [-9.62, 0.09, 27.83], [-11.18, 4.57, 26.74], [-14.23, 1.0, 37.75], [-0.4, 1.92, 35.64], [-14.23, 2.83, 34.49], [-14.23, 1.02, 33.36], [-0.4, 1.93, 31.21], [-14.22, 1.02, 29.06], [-14.24, 2.83, 27.92], [-0.43, 1.91, 26.83], [-12.69, 3.72, 37.75], [-14.23, 4.64, 35.64], [-12.7, 0.11, 34.49], [-12.7, 3.73, 33.36], [-14.23, 4.65, 31.21], [-12.68, 3.72, 29.04], [-12.7, 0.1, 27.89], [-14.26, 4.66, 26.85], [-1.93, 1.0, 37.75], [-3.47, 1.92, 35.64], [-1.94, 2.83, 34.49], [-1.94, 1.02, 33.36], [-3.47, 1.93, 31.21], [-1.93, 1.02, 29.1], [-1.93, 2.85, 28.0], [-3.44, 1.91, 26.83], [-0.4, 3.72, 37.75], [-1.94, 4.64, 35.64], [-0.4, 0.11, 34.49], [-0.4, 3.73, 33.36], [-1.93, 4.65, 31.21], [-0.39, 3.74, 29.09], [-0.4, 0.12, 28.0], [-1.93, 4.67, 26.83], [-5.01, 1.0, 37.75], [-6.55, 1.92, 35.64], [-5.01, 2.83, 34.49], [-5.01, 1.02, 33.36], [-6.54, 1.93, 31.21], [-5.02, 1.03, 29.07], [-5.0, 2.83, 27.92], [-6.5, 1.94, 26.75], [-3.47, 3.72, 37.75], [-5.01, 4.64, 35.64], [-3.47, 0.11, 34.49], [-3.47, 3.73, 33.36], [-5.01, 4.65, 31.21], [-3.48, 3.74, 29.09], [-3.46, 0.12, 28.0], [-4.98, 4.66, 26.85], [-6.54, 3.72, 37.75], [-8.08, 4.64, 35.64], [-6.55, 0.11, 34.49], [-6.55, 3.73, 33.36], [-8.08, 4.65, 31.21], [-6.56, 3.72, 29.04], [-6.54, 0.1, 27.9], [-8.05, 4.57, 26.74]], "largest_force_eV_per_A": 0.026}, "notes_on_the_results": {"warnings": ["The crystals have begun to react or mix, and the values include that. These atoms have lost at least half of their shortest bonds to their own crystal, and are bonded to the other: 1 P of GaP (from Ga to Ti)."]}, "run_times": ["structure search with the learned potential PET-MAD and D3 (160 atoms): 247 s on 16 vCPUs (AMD EPYC).", "r²SCAN+rVV10 potentials and edges of a bulk crystal in our DFT code (2 atoms): 3 s on 16 vCPUs (AMD EPYC).", "HSE06 band edges of a bulk crystal in our DFT code (2 atoms): 8 s on 16 vCPUs (Intel Xeon).", "r²SCAN+rVV10 relaxation of a slab in our DFT code, 3 runs (80 to 160 atoms): 69 to 665 s each on 16 vCPUs (AMD EPYC, Intel Xeon).", "r²SCAN+rVV10 single point of a slab in our DFT code, 3 runs (80 to 160 atoms): 114 to 341 s each on 16 vCPUs (Intel Xeon)."]}